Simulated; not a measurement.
{"formula": "La4MnGa12", "space_group": "Im-3m", "property": "orbital make-up of the electronic states", "method": {"name": "r²SCAN, with Löwdin's projections of the states", "program": "our DFT code", "known_error": "In our tests on 61 crystals, our DFT code and VASP agreed within 0.05 eV on a centre and 1 point on a share nine times in ten, but another choice of orbitals often changes a share by 10 to 60% of itself, and typically moves a centre by 0.1 eV, or by 0.3 for an early metal's d and 0.7 for a metal's p."}, "notes": ["Our DFT code projects the states on free atoms' orbitals, made orthogonal by Löwdin's method, and our own script averages over energy, so counts and shares are approximate.", "A shell's centre is the mean energy of the middle 80% of its filled states, over all its element's atoms, and its marks are the means around their 10% and 90% points. Its count includes its share of the bonds, so a formally empty shell has one too.", "Energies are from the Fermi level, and states are counted down to −12 eV, or −17 for La 5d, Ga 4s and Ga 4p. A shell may have gaps between its marks, so its centre is a mean and needn't be a level. Weight in a distant band can pull a mark far out, and the centre too.", "Densities of states are of both spins, and are converged to about 5%, except beside narrow peaks and in dips. Those at the Fermi level are averaged over about 0.1 eV, so beside a steep edge they take in its tail.", "The rest of the states lies in shells that aren't named, such as most elements' outer s, or in no orbital, as between the atoms. Most metals' empty p shells aren't projected on, so their neighbours' counts and shares take in part of that weight.", "The d shell of La is wide enough to take in part of the neighbours' states, so its weight in the filled states and at the Fermi level can be too high.", "The f shell of La is empty in the free atom, so its count is mixed in from other states, and its weight in the filled states and at the Fermi level depends much on the projection.", "The remaining notes are on the crystal's structure and ground state.", "r²SCAN can give a metal moments that are too large, or that the real one lacks, and can choose the wrong order."], "caution": "The crystal's structure or ground state is in some doubt; see the notes after the results.", "values": {"filled_shells": {"La 5d": {"electrons_per_atom": 2.4, "centre_eV": -2.41, "lower_mark_eV": -6.5, "upper_mark_eV": -0.5}, "La 4f": {"electrons_per_atom": 0.2, "centre_eV": -1.44, "lower_mark_eV": -4.7, "upper_mark_eV": -0.2}, "Mn 3d": {"electrons_per_atom": 5.5, "centre_eV": -3.02, "lower_mark_eV": -3.8, "upper_mark_eV": -1.1}, "Ga 4s": {"electrons_per_atom": 1.1, "centre_eV": -5.86, "lower_mark_eV": -8.9, "upper_mark_eV": -2.5}, "Ga 4p": {"electrons_per_atom": 2.0, "centre_eV": -2.89, "lower_mark_eV": -9.4, "upper_mark_eV": -0.6}}, "states_at_the_fermi_level_per_eV_per_atom": 0.4, "mean_states_per_eV_per_atom_in_ranges_from_the_fermi_level": {"−1.5 to 0 eV": 0.61, "−0.3 to 0 eV": 0.38, "0 to 0.3 eV": 0.38, "0 to 1.5 eV": 0.43}, "shares_at_the_fermi_level_percent": {"Ga 4p": 45, "La 5d": 28, "Mn 3d": 9, "Ga 4s": 9, "La 4f": 6, "the rest": 3}, "states_at_the_fermi_level_per_eV_per_atom_of_its_element": {"La 5d": 0.47, "La 4f": 0.098, "Mn 3d": 0.64, "Ga 4s": 0.053, "Ga 4p": 0.26}}, "structure": {"cell": {"a": 8.936}, "sites": [["La", "8c", 0.25, 0.25, 0.25], ["Mn", "2a", 0, 0, 0], ["Ga", "12d", 0.25, 0, 0.5], ["Ga", "12e", 0.3055, 0, 0]], "relaxed_in": "r²SCAN", "starting_structure": "a guess, made by putting other elements into a known structure and scaling its cell"}, "ground_state": {"method": "r²SCAN", "program": "our DFT code", "energy_above_hull_meV_per_atom": 101, "magnetic_order": "antiferromagnetic"}, "notes_on_the_results": {"notes": ["Within 1.5 eV of the Fermi level the density of states, per eV and atom and averaged over about 0.1 eV, is highest (0.91) at −1.05 eV. It stays above half of that from −2.18 to −0.38 eV, which reaches beyond those 1.5 eV. Within 1.5 eV of the Fermi level it is lowest (0.33) at +0.25 eV.", "The remaining notes are on the crystal's structure and ground state.", "A non-collinear magnetic order, of which none was calculated, is likely to be lower."]}, "run_times": {"this_property": ["Our DFT code, r²SCAN single point with density of states (34 atoms, 75 k-points, 486-point k-mesh for the density of states, spin-polarised): 2.6 min on 16 vCPUs (AMD EPYC)."]}}